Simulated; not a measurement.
{"formula": "Al2(Se2O5)(SeO3)2", "space_group": "Pc", "property": "band gap", "method": {"name": "HSE06, without phonons or spin–orbit coupling, but for the values that name the coupling", "program": "dft", "known_error": "In our tests on crystals other than halides to which it gave 4 to 6 eV, HSE06 missed 14 measured band gaps by 0.4 eV on average, nearly always too narrow, and 28 edges of absorption by as much, either way."}, "notes": ["Coordinates of k are in the reciprocal axes of the conventional cell."], "values": {"band_gap_eV": 4.71, "gap_type": "indirect, but nearly direct", "valence_top_at": "zone-boundary point k = (0.5, 0.5, 0)", "conduction_bottom_at": "zone-boundary point k = (0, 0.5, 0)", "least_direct_gap_eV": 4.73, "least_direct_gap_at": "zone-boundary point k = (0, 0.5, 0)", "band_gap_with_spin_orbit_eV": 4.7}, "structure": {"cell": {"a": 6.903, "b": 7.195, "c": 9.245, "beta": 99.07}, "sites": [["Al", "2a", 0, 0.2393, 0], ["Al", "2a", 0.3867, 0.254, 0.2319], ["Se", "2a", 0.0221, 0.4078, 0.7069], ["Se", "2a", 0.3152, 0.1232, 0.5393], ["Se", "2a", 0.5665, 0.3951, 0.941], ["Se", "2a", 0.8159, 0.1036, 0.2855], ["O", "2a", 0.1022, 0.2484, 0.5793], ["O", "2a", 0.1391, 0.3917, 0.1614], ["O", "2a", 0.156, 0.3643, 0.8697], ["O", "2a", 0.2409, 0.1217, 0.3598], ["O", "2a", 0.2406, 0.0998, 0.074], ["O", "2a", 0.4928, 0.3848, 0.3968], ["O", "2a", 0.5246, 0.3988, 0.1173], ["O", "2a", 0.57, 0.064, 0.261], ["O", "2a", 0.8151, 0.4325, 0.9654], ["O", "2a", 0.852, 0.1004, 0.1083], ["O", "2a", 0.8923, 0.1152, 0.8323]], "relaxed_in": "r²SCAN", "starting_structure": "a guess, made by putting other elements into another crystal's structure, and relaxing or resizing it with learned potentials"}, "ground_state": {"method": "r²SCAN", "program": "dft", "energy_above_hull_meV_per_atom": 0, "band_gap_eV": 3.67, "magnetic_order": "none"}, "notes_on_the_results": {"notes": ["The gap with spin–orbit coupling is HSE06's, less the 0.01 eV that the coupling takes from the gap in r²SCAN on this structure."]}, "run_times": {"this_property": ["HSE06 single point with band energies (34 atoms, 12 k-points, bands at 7 k-points): 50 s on 16 vCPUs (AMD EPYC).", "r²SCAN+SOC single point with band energies (34 atoms, 24 k-points, with a search for the band edges over many further k-points): 2.7 min on 16 vCPUs (AMD EPYC).", "Together these used 56 vCPU-minutes.", "Of these, the runs added for a study of the band edges with spin–orbit coupling (methods run: r²SCAN+SOC) used 43 vCPU-minutes.", "A calculation may also rest on runs that weren't added for it."]}}